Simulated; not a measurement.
{"material": "Cccm SrGa₂Te₄(010) on P6₃/mmc InGaO₃(10-10)", "family": "junctions of semiconductors and insulators", "design": {"substrate": "InGaO3", "film": "SrGa2Te4", "fit": 1}, "method": "One abrupt interface between two stoichiometric slabs in vacuum, at 0 K, with the film strained to the substrate. Indices are on the axes of each space group's standard setting. Each crystal was relaxed beforehand in r²SCAN+rVV10 in VASP. The learned potential PET-MAD ranked its faces and endings, and with D3 chose the arrangement, and but for magnetic metals and some other magnets set the film's thinning and inner displacements and each slab's far face, which DFT holds as they are. r²SCAN+rVV10 in our DFT code (PAW, 480 eV, dipole correction) relaxed up to 6 Å on each side of the interface, and the same atoms of each slab alone, for up to three pairs of endings. The values are those of the pair with the highest work of separation less the cost of its two cuts, which is the potential's less what the bare slabs gain in DFT. Band edges are those of the unstrained bulk crystals in HSE06, plus any spin–orbit shift from r²SCAN in VASP, lined up by the atoms' potentials in each slab's middle, and followed to the interface along any field there.", "check_against_measurements": {"summary": "The valence offsets were compared with published measurements on 103 pairs, whatever face was measured, and the conduction offsets on 40, many of them derived from measured gaps. They were 0.91 and 0.93 eV off (root mean square). Half of the valence offsets were within 0.38 eV, but 19 missed by over 1 eV, and the worst by 3.9 eV. Sorted afterwards, those with a face that is said to be made neutral by a partly filled plane, or with a warning of a field, did no better than predicting no change, and those with a gap of over 6 eV were about 1.2 eV off. The work and the dipole are unchecked. About a fifth of the library was added after this comparison: most of its magnets, ordered alloys and semimetals, every crystal of over 24 atoms, and those with Pr, Nd or a noble gas.", "properties": {"valence offset": {"bar": "missed, with a mean error in a change of 0.92 eV, against a bar of 0.35 and 1.76 for predicting no change", "least_change_taken_as_resolved": "0.95 eV"}, "conduction offset": {"bar": "missed, with a mean error in a change of 0.70 eV, against a bar of 0.35 and 1.42 for predicting no change", "least_change_taken_as_resolved": "0.95 eV"}}}, "known_limit": "Our DFT code often warns that a k-mesh, which is shifted off Γ, lacks the crystal's symmetry. For 107 bulk crystals with that warning, the HSE06 gaps were within 0.1 eV of VASP's. Its effect on the slabs is untested.", "warnings": ["Nothing tests how far the two crystals would react in time, or whether this interface could be grown. Other faces, endings or oxygen contents can give very different values."], "caution": "Some of these results are doubtful; see the notes after them.", "substrate": {"formula": "InGaO3", "space_group": "P6_3/mmc", "lattice_lengths_A": [3.322, 3.322, 12.027], "face": "(10-10)", "cells_in_the_ending": 1, "outer_planes_before_relaxing": "GaO₂, In₂O₂ at 1.0 Å, GaO₂ at 1.9 Å, GaO₂ at 2.9 Å", "on_the_relaxed_bare_face": "each element's outermost atom lies at a depth of 0.0 Å for O, 0.3 Å for Ga and 1.0 Å for In", "hse06_gap_eV": 3.3, "r2scan_rvv10_gap_without_spin_orbit_coupling_eV": 2.19, "spin_orbit_coupling_included": true, "bare_ionisation_energy_eV": 7.41, "bare_electron_affinity_eV": 4.11}, "film": {"formula": "SrGa2Te4", "space_group": "Cccm", "lattice_lengths_A": [6.724, 11.68, 11.715], "face": "(010)", "cells_in_the_ending": 1, "outer_planes_before_relaxing": "Sr, Te₂ at 0.9 Å, Ga₄Te₄ at 2.9 Å (the cut goes through a plane of Sr₂, and leaves it partly filled, with Sr)", "on_the_relaxed_bare_face": "each element's outermost atom lies at a depth of 0.0 Å for Sr, 0.1 Å for Te and 2.1 Å for Ga", "note": "The lattice lengths are the unstrained crystal's, and the bare levels the strained film's.", "hse06_gap_eV": 0.85, "r2scan_rvv10_gap_without_spin_orbit_coupling_eV": 0.66, "spin_orbit_coupling_included": true, "bare_ionisation_energy_eV": 4.2, "bare_electron_affinity_eV": 3.35}, "fit": "1 cell of SrGa₂Te₄(010) on 2 of InGaO₃(10-10), with [100] along [1-210], in 79.9 Å² and 196 atoms; the film is strained by +2.7% and −1.2% in the plane and −0.1% along its normal", "values": {"valence_offset_eV": 2.79, "conduction_offset_eV": 0.34, "work_of_separation_J_per_m2": 0.57, "shortest_distance_across_A": 2.51, "interface_dipole_eV": -0.42, "alignment": "staggered (type II), with the lower conduction edge in InGaO₃ and the higher valence edge in SrGa₂Te₄"}, "standard_errors": {}, "definitions": {"valence_offset_eV": "The film's valence edge less the substrate's.", "conduction_offset_eV": "The film's conduction edge less the substrate's.", "work_of_separation_J_per_m2": "The energy to part the interface into two relaxed slabs, with the film still strained.", "shortest_distance_across_A": "The shortest distance between an atom of the substrate and one of the film.", "interface_dipole_eV": "How far joining raises the film's levels against the substrate's, from where a common vacuum level puts them."}, "search": ["the learned potential PET-MAD, with D3's dispersion, relaxed 32 placings, and has a work of separation of 0.57 J/m² for this one", "InGaO₃ ends, before relaxing and in one cell of its face, in GaO₂, In₂O₂ at 1.0 Å, GaO₂ at 1.9 Å, GaO₂ at 2.9 Å", "SrGa₂Te₄ ends, before relaxing and in one cell of its face, in Sr, Te₂ at 0.9 Å, Ga₄Te₄ at 2.9 Å (the cut goes through a plane of Sr₂, and leaves it partly filled, with Sr)"], "other_endings": [], "bonding": "shortest distance across 2.51 Å (Sr–O, the film's atom first); contacts within 1.17 times their covalent radii and 0.7 Å of both atoms' shortest: Sr–O 2.5 per nm² at 2.51–2.63 Å, Te–In 2.5 per nm² at 2.98–3.11 Å, Sr–Ga 1.3 per nm² at 3.04 Å", "structure": {"cell_A": [[6.643, 0.0, 0.0], [0.0, 12.027, 0.0], [0.0, 0.0, 56.0]], "symbols": "Ga O O In In O O Ga O O Ga O O In In O O Ga O O Ga O O In In O O Ga O O Ga O O In In O O Ga O O Ga O O In In O O Ga O O Ga O O In In O O Ga O O Ga O O In In O O Ga O O Ga O O In In O O Ga O O Ga O O In In O O Ga O O Ga O O In In O O Ga O O Ga O O In In O O Ga O O Ga O O In In O O Ga O O Ga O O In In O O Ga O O Ga O O In In O O Ga O O Sr Te Te Ga Ga Te Te Te Te Ga Ga Te Te Sr Sr Te Te Ga Ga Te Te Te Te Ga Ga Te Te Sr Sr Te Te Ga Ga Te Te Te Te Ga Ga Te Te Sr Sr Te Te Ga Ga Te Te Te Te Ga Ga Te Te Sr", "substrate_atoms": 140, "positions_from_the_learned_potential_A": [[1.66, 3.0, 6.97], [1.66, 1.18, 6.62], [1.67, 4.82, 6.61], [0.0, 0.19, 7.66], [0.0, 5.81, 7.66], [6.64, 9.02, 7.75], [0.0, 3.01, 7.85], [1.66, 9.02, 8.51], [1.66, 11.14, 8.49], [1.66, 6.9, 8.48], [0.0, 3.01, 9.74], [0.0, 1.07, 9.66], [0.0, 4.95, 9.66], [1.66, 11.98, 10.53], [1.66, 6.06, 10.53], [1.66, 9.02, 10.48], [1.66, 3.01, 10.6], [6.64, 9.02, 11.46], [0.0, 10.97, 11.49], [0.0, 7.07, 11.49], [1.66, 3.01, 12.46], [1.66, 1.05, 12.46], [1.66, 4.96, 12.46], [0.0, 0.0, 13.42], [0.0, 6.01, 13.42], [0.0, 9.02, 13.42], [0.0, 3.01, 13.42], [1.66, 9.02, 14.38], [1.66, 10.98, 14.38], [1.66, 7.07, 14.38], [0.0, 3.01, 15.34], [0.0, 1.05, 15.34], [0.0, 4.96, 15.34], [1.66, 0.0, 16.3], [1.66, 6.01, 16.3], [1.66, 9.02, 16.3], [1.66, 3.01, 16.3], [3.32, 9.02, 17.25], [3.32, 10.98, 17.25], [3.32, 7.07, 17.25], [1.66, 3.01, 18.21], [1.66, 1.05, 18.21], [1.66, 4.96, 18.21], [0.0, 0.0, 19.17], [0.0, 6.01, 19.17], [0.0, 9.02, 19.17], [0.0, 3.01, 19.17], [1.66, 9.02, 20.13], [1.66, 10.98, 20.13], [1.66, 7.07, 20.13], [6.62, 3.0, 21.12], [0.0, 1.06, 21.11], [6.64, 4.93, 21.1], [1.65, 0.02, 22.06], [1.67, 5.96, 22.02], [1.66, 9.05, 22.01], [1.66, 3.0, 22.1], [3.32, 9.02, 22.86], [3.34, 10.97, 22.97], [3.33, 7.07, 22.87], [1.67, 2.97, 23.99], [1.66, 0.95, 24.11], [1.7, 5.07, 24.06], [6.64, 11.83, 25.03], [6.63, 6.15, 24.81], [6.64, 9.09, 24.74], [0.08, 3.15, 25.02], [1.65, 9.0, 25.63], [1.73, 10.8, 25.92], [1.55, 7.16, 25.85], [4.98, 3.0, 6.97], [4.99, 1.18, 6.62], [4.99, 4.82, 6.61], [3.32, 0.19, 7.66], [3.32, 5.81, 7.66], [3.32, 9.02, 7.75], [3.32, 3.01, 7.85], [4.98, 9.02, 8.51], [4.99, 11.14, 8.49], [4.98, 6.9, 8.48], [3.32, 3.01, 9.74], [3.32, 1.07, 9.66], [3.32, 4.95, 9.66], [4.98, 11.98, 10.53], [4.98, 6.06, 10.53], [4.98, 9.02, 10.48], [4.98, 3.01, 10.6], [3.32, 9.02, 11.46], [3.32, 10.97, 11.49], [3.32, 7.07, 11.49], [4.98, 3.01, 12.46], [4.98, 1.05, 12.46], [4.98, 4.96, 12.46], [3.32, 0.0, 13.42], [3.32, 6.01, 13.42], [3.32, 9.02, 13.42], [3.32, 3.01, 13.42], [4.98, 9.02, 14.38], [4.98, 10.98, 14.38], [4.98, 7.07, 14.38], [3.32, 3.01, 15.34], [3.32, 1.05, 15.34], [3.32, 4.96, 15.34], [4.98, 0.0, 16.3], [4.98, 6.01, 16.3], [4.98, 9.02, 16.3], [4.98, 3.01, 16.3], [6.64, 9.02, 17.25], [6.64, 10.98, 17.25], [6.64, 7.07, 17.25], [4.98, 3.01, 18.21], [4.98, 1.05, 18.21], [4.98, 4.96, 18.21], [3.32, 0.0, 19.17], [3.32, 6.01, 19.17], [3.32, 9.02, 19.17], [3.32, 3.01, 19.17], [4.98, 9.02, 20.13], [4.98, 10.98, 20.13], [4.98, 7.07, 20.13], [3.34, 2.99, 21.12], [3.32, 1.05, 21.12], [3.32, 4.93, 21.09], [4.99, 0.06, 22.07], [4.98, 5.95, 22.02], [4.98, 9.04, 22.01], [4.98, 2.98, 22.19], [6.64, 9.05, 22.87], [6.63, 11.01, 22.98], [6.63, 7.08, 22.9], [4.98, 3.02, 24.2], [4.99, 0.99, 24.18], [4.94, 5.05, 24.07], [3.33, 11.84, 24.93], [3.33, 6.27, 24.89], [3.31, 8.87, 24.74], [3.25, 3.02, 25.05], [4.98, 9.0, 25.64], [4.91, 10.8, 25.93], [5.07, 7.17, 25.86], [1.66, 9.43, 49.39], [0.21, 6.46, 49.29], [3.1, 0.37, 49.29], [5.11, 6.32, 47.32], [4.85, 0.52, 47.31], [3.46, 8.4, 47.07], [3.43, 4.32, 47.31], [6.5, 10.47, 47.08], [6.54, 2.51, 47.3], [1.76, 6.31, 47.12], [1.56, 0.52, 47.11], [0.01, 6.4, 45.17], [3.32, 0.43, 45.17], [4.98, 9.43, 44.3], [4.98, 3.42, 44.3], [3.4, 6.43, 43.42], [6.56, 0.41, 43.42], [1.65, 6.43, 41.48], [1.67, 0.41, 41.48], [6.64, 8.5, 41.38], [6.64, 4.35, 41.39], [3.32, 10.37, 41.38], [3.32, 2.49, 41.38], [4.99, 6.43, 41.29], [4.97, 0.41, 41.29], [3.24, 6.43, 39.35], [0.08, 0.41, 39.35], [1.66, 9.43, 38.47], [1.66, 3.42, 38.47], [0.08, 6.43, 37.59], [3.24, 0.41, 37.59], [4.97, 6.43, 35.64], [5.0, 0.41, 35.64], [3.32, 8.5, 35.55], [3.32, 4.35, 35.55], [6.64, 10.37, 35.55], [6.64, 2.49, 35.55], [1.67, 6.43, 35.46], [1.64, 0.41, 35.46], [6.56, 6.43, 33.52], [3.4, 0.41, 33.52], [4.98, 9.43, 32.64], [4.98, 3.42, 32.64], [3.38, 6.46, 31.93], [6.6, 0.37, 31.79], [1.59, 6.47, 30.02], [1.71, 0.33, 29.84], [6.62, 8.5, 29.73], [0.04, 4.35, 29.9], [3.36, 10.37, 29.58], [3.29, 2.46, 29.85], [5.05, 6.4, 29.86], [4.93, 0.41, 29.73], [3.25, 6.37, 28.03], [0.05, 0.83, 27.84], [1.74, 3.49, 26.99]], "relaxed_positions_A": [[1.66, 3.0, 6.97], [1.66, 1.18, 6.62], [1.67, 4.82, 6.61], [0.0, 0.19, 7.66], [0.0, 5.81, 7.66], [6.64, 9.02, 7.75], [0.0, 3.01, 7.85], [1.66, 9.02, 8.51], [1.66, 11.14, 8.49], [1.66, 6.9, 8.48], [0.0, 3.01, 9.74], [0.0, 1.07, 9.66], [0.0, 4.95, 9.66], [1.66, 11.98, 10.53], [1.66, 6.06, 10.53], [1.66, 9.02, 10.48], [1.66, 3.01, 10.6], [6.64, 9.02, 11.46], [0.0, 10.97, 11.49], [0.0, 7.07, 11.49], [1.66, 3.01, 12.46], [1.66, 1.05, 12.46], [1.66, 4.96, 12.46], [0.0, 0.0, 13.42], [0.0, 6.01, 13.42], [0.0, 9.02, 13.42], [0.0, 3.01, 13.42], [1.66, 9.02, 14.38], [1.66, 10.98, 14.38], [1.66, 7.07, 14.38], [0.0, 3.01, 15.34], [0.0, 1.05, 15.34], [0.0, 4.96, 15.34], [1.66, 0.0, 16.3], [1.66, 6.01, 16.3], [1.66, 9.02, 16.3], [1.66, 3.01, 16.3], [3.32, 9.02, 17.25], [3.32, 10.98, 17.25], [3.32, 7.07, 17.25], [1.66, 3.01, 18.21], [1.66, 1.05, 18.21], [1.66, 4.96, 18.21], [0.0, 0.0, 19.17], [0.0, 6.01, 19.17], [0.0, 9.02, 19.17], [0.0, 3.01, 19.17], [1.66, 9.02, 20.13], [1.66, 10.98, 20.13], [1.66, 7.07, 20.13], [6.62, 3.0, 21.13], [-0.0, 1.07, 21.09], [6.64, 4.93, 21.1], [1.65, 0.03, 22.07], [1.67, 5.97, 22.04], [1.66, 9.05, 22.01], [1.66, 3.0, 22.1], [3.32, 9.02, 22.87], [3.33, 10.98, 22.97], [3.33, 7.07, 22.87], [1.67, 2.98, 24.0], [1.64, 0.97, 24.09], [1.72, 5.06, 24.05], [6.64, 11.82, 25.04], [6.63, 6.12, 24.83], [6.64, 9.12, 24.73], [0.07, 3.17, 25.0], [1.65, 9.0, 25.63], [1.74, 10.81, 25.89], [1.54, 7.17, 25.82], [4.98, 3.0, 6.97], [4.99, 1.18, 6.62], [4.99, 4.82, 6.61], [3.32, 0.19, 7.66], [3.32, 5.81, 7.66], [3.32, 9.02, 7.75], [3.32, 3.01, 7.85], [4.98, 9.02, 8.51], [4.99, 11.14, 8.49], [4.98, 6.9, 8.48], [3.32, 3.01, 9.74], [3.32, 1.07, 9.66], [3.32, 4.95, 9.66], [4.98, 11.98, 10.53], [4.98, 6.06, 10.53], [4.98, 9.02, 10.48], [4.98, 3.01, 10.6], [3.32, 9.02, 11.46], [3.32, 10.97, 11.49], [3.32, 7.07, 11.49], [4.98, 3.01, 12.46], [4.98, 1.05, 12.46], [4.98, 4.96, 12.46], [3.32, 0.0, 13.42], [3.32, 6.01, 13.42], [3.32, 9.02, 13.42], [3.32, 3.01, 13.42], [4.98, 9.02, 14.38], [4.98, 10.98, 14.38], [4.98, 7.07, 14.38], [3.32, 3.01, 15.34], [3.32, 1.05, 15.34], [3.32, 4.96, 15.34], [4.98, 0.0, 16.3], [4.98, 6.01, 16.3], [4.98, 9.02, 16.3], [4.98, 3.01, 16.3], [6.64, 9.02, 17.25], [6.64, 10.98, 17.25], [6.64, 7.07, 17.25], [4.98, 3.01, 18.21], [4.98, 1.05, 18.21], [4.98, 4.96, 18.21], [3.32, 0.0, 19.17], [3.32, 6.01, 19.17], [3.32, 9.02, 19.17], [3.32, 3.01, 19.17], [4.98, 9.02, 20.13], [4.98, 10.98, 20.13], [4.98, 7.07, 20.13], [3.34, 3.0, 21.13], [3.32, 1.06, 21.11], [3.33, 4.93, 21.08], [4.99, 0.07, 22.08], [4.98, 5.95, 22.04], [4.98, 9.04, 22.0], [4.98, 2.99, 22.17], [6.64, 9.05, 22.87], [6.63, 11.01, 22.96], [6.64, 7.08, 22.91], [4.98, 3.02, 24.2], [5.0, 1.0, 24.15], [4.93, 5.03, 24.07], [3.32, 11.88, 24.93], [3.33, 6.29, 24.91], [3.32, 8.87, 24.74], [3.25, 2.99, 25.04], [4.98, 9.01, 25.64], [4.9, 10.81, 25.9], [5.08, 7.18, 25.83], [1.67, 9.4, 49.44], [0.22, 6.44, 49.35], [3.11, 0.34, 49.34], [5.12, 6.29, 47.37], [4.86, 0.49, 47.37], [3.47, 8.37, 47.13], [3.44, 4.29, 47.36], [6.51, 10.44, 47.13], [6.55, 2.49, 47.36], [1.77, 6.29, 47.17], [1.57, 0.5, 47.17], [0.02, 6.38, 45.23], [3.32, 0.41, 45.22], [4.99, 9.41, 44.36], [4.99, 3.39, 44.36], [3.41, 6.4, 43.47], [6.57, 0.39, 43.47], [1.65, 6.4, 41.53], [1.68, 0.39, 41.53], [6.65, 8.47, 41.44], [6.65, 4.33, 41.44], [3.33, 10.34, 41.44], [3.33, 2.46, 41.44], [5.0, 6.4, 41.35], [4.98, 0.39, 41.35], [3.25, 6.4, 39.41], [0.09, 0.39, 39.41], [1.67, 9.41, 38.52], [1.67, 3.39, 38.52], [0.09, 6.4, 37.64], [3.25, 0.39, 37.64], [4.98, 6.4, 35.7], [5.0, 0.39, 35.7], [3.33, 8.47, 35.61], [3.33, 4.33, 35.61], [6.65, 10.34, 35.61], [6.65, 2.46, 35.61], [1.68, 6.4, 35.52], [1.65, 0.39, 35.52], [6.57, 6.4, 33.58], [3.41, 0.39, 33.57], [4.99, 9.41, 32.69], [4.99, 3.39, 32.69], [3.38, 6.44, 31.93], [6.59, 0.34, 31.8], [1.58, 6.44, 30.03], [1.72, 0.31, 29.86], [6.61, 8.46, 29.68], [0.03, 4.32, 29.9], [3.37, 10.34, 29.58], [3.3, 2.43, 29.87], [5.04, 6.37, 29.86], [4.94, 0.39, 29.75], [3.25, 6.28, 28.02], [0.06, 0.78, 27.84], [1.76, 3.42, 27.01]], "largest_force_eV_per_A": 0.053}, "notes_on_the_results": {"warnings": ["SrGa₂Te₄'s bare levels, and so the dipole, are those of its partly filled plane, and may be far from a real surface's. So may the line-up, where the crystals hardly bond."]}, "run_times": ["structure search with the learned potential PET-MAD and D3 (196 atoms): 681 s on 16 vCPUs (AMD EPYC).", "r²SCAN+rVV10 potentials and edges of a bulk crystal in our DFT code, 2 runs (10 to 14 atoms): 6 to 12 s each on 16 vCPUs (AMD EPYC, Intel Xeon).", "HSE06 band edges of a bulk crystal in our DFT code, 2 runs (10 to 14 atoms): 8 to 17 s each on 16 vCPUs (AMD EPYC).", "r²SCAN+rVV10 relaxation of a slab in our DFT code, 3 runs (56 to 196 atoms): 106 to 1,195 s each on 16 vCPUs (AMD EPYC).", "r²SCAN+rVV10 single point of a slab in our DFT code, 3 runs (56 to 196 atoms): 69 to 566 s each on 16 vCPUs (AMD EPYC, Intel Xeon)."]}